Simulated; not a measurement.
{"material": "Pm-3m TiTc(100) on P4₂/mnm GeO₂(100)", "family": "metals on semiconductors and insulators", "design": {"substrate": "GeO2", "film": "TiTc", "fit": 1}, "method": "One abrupt interface between two stoichiometric slabs in vacuum, at 0 K, with the film strained to the substrate. Indices are on the axes of each space group's standard setting. Each crystal was relaxed beforehand in r²SCAN+rVV10 in VASP. The learned potential PET-MAD ranked its faces and endings, and with D3 chose the arrangement, and but for magnetic metals and some other magnets set the film's thinning and inner displacements and each slab's far face, which DFT holds as they are. r²SCAN+rVV10 in our DFT code (PAW, 480 eV, dipole correction) relaxed up to 6 Å on each side of the interface, and the same atoms of each slab alone, for up to three pairs of endings. The values are those of the pair with the highest work of separation less the cost of its two cuts, which is the potential's less what the bare slabs gain in DFT. Band edges are those of the unstrained bulk crystals in HSE06, plus any spin–orbit shift from r²SCAN in VASP, lined up by the atoms' potentials in each slab's middle, and followed to the interface along any field there.", "check_against_measurements": {"summary": "The barriers were compared with published measurements on 249 pairs, whatever face was measured and with a pair's two barriers related by its measured gap, and were 0.45 eV off for electrons and 0.53 for holes (root mean square), with the largest misses on wide gaps. Their differences between two substrates under one metal beat predicting none, though for electrons only narrowly without the gaps of over 5 eV, but those between two metals on one substrate didn't: they were 0.44 eV off against 0.38, though 70% of those measured at 0.2 eV or more had the right sign. The works were compared with those of 62 pairs, mostly from liquid drops on ceramics or glass and then raised by 28% (the median by which the solid metals' calculated surface energies exceed their liquids' measured surface tensions), and were 0.76 J/m² too high on average, most of all on nitrides, SiC and diamond, and their differences were worse than predicting none (1.04 against 0.54 J/m²). The dipole is unchecked. Where two metals' barriers were calculated to differ by 0.65 eV or more, the measured difference was typically a third of that, so a ranking of metals is the calculation's, and may not hold in real contacts. The 25 electron barriers that were calculated at 0.6 eV or less, with 1.5 eV or more for holes, were 0.5 eV too low on average. About a fifth of the library was added after this comparison: most of its magnets, ordered alloys and semimetals, every crystal of over 24 atoms, and those with Pr, Nd or a noble gas. Eleven electron barriers with those metals, seven of them Cr's, were then 0.77 eV off, or 0.43 without Cr on BN, which was 2.2 eV too low. Three more were stopped unfinished.", "properties": {"electron barrier": {"bar": "missed, with an error in a change of substrate of 0.63 eV, against a bar of 0.40 and 1.31 for predicting no change", "least_change_taken_as_resolved": "0.65 eV"}, "hole barrier": {"bar": "missed, with an error in a change of substrate of 0.80 eV, against a bar of 0.40 and 1.71 for predicting no change", "least_change_taken_as_resolved": "0.8 eV"}}, "failed": {"a barrier's change between two metals on one substrate": "an error of 0.44 eV, against a bar of 0.40 and 0.38 for predicting no change", "work of separation": "an error in a change of 1.04 J/m², against a bar of 0.45 and 0.54 for predicting no change"}}, "known_limit": "Against measurements of liquid metals on crystals with a gap, this method's works of separation did worse than predicting no change. They are those of ideal, clean faces, and can be many times the measured ones, above all on diamond, SiC and nitrides.", "warnings": ["Nothing tests how far the two crystals would react in time, or whether this interface could be grown. Other faces, endings or oxygen contents can give very different values."], "caution": "Some of these results are doubtful; see the notes after them.", "substrate": {"formula": "GeO2", "space_group": "P4_2/mnm", "lattice_lengths_A": [4.4, 4.4, 2.875], "face": "(100)", "cells_in_the_ending": 1, "outer_planes_before_relaxing": "O, Ge at 0.9 Å, O at 1.7 Å, O at 2.2 Å", "on_the_relaxed_bare_face": "each element's outermost atom lies at a depth of 0.0 Å for O and 1.0 Å for Ge", "hse06_gap_eV": 3.75, "r2scan_rvv10_gap_without_spin_orbit_coupling_eV": 2.51, "spin_orbit_coupling_included": true, "bare_ionisation_energy_eV": 9.57, "bare_electron_affinity_eV": 5.82}, "film": {"formula": "TiTc", "space_group": "Pm-3m", "lattice_lengths_A": [3.088, 3.088, 3.088], "face": "(100)", "cells_in_the_ending": 1, "outer_planes_before_relaxing": "Ti, Tc at 1.5 Å", "on_the_relaxed_bare_face": "each element's outermost atom lies at a depth of 0.0 Å for Ti and 1.3 Å for Tc", "note": "The lattice lengths are the unstrained crystal's, and the bare levels the strained film's.", "bare_work_function_eV": 3.36}, "fit": "4 cells of TiTc(100) on 3 of GeO₂(100), with [011] along [010], in 37.9 Å² and 104 atoms; the film is strained by +0.7% and −1.2% in the plane and +0.4% along its normal", "values": {"electron_barrier_eV": -0.01, "hole_barrier_eV": 3.76, "work_of_separation_J_per_m2": 3.56, "shortest_distance_across_A": 1.82, "interface_dipole_eV": -2.45}, "standard_errors": {"electron_barrier_eV": 0.2, "hole_barrier_eV": 0.2, "interface_dipole_eV": 0.2}, "definitions": {"electron_barrier_eV": "The substrate's conduction edge less the Fermi level.", "hole_barrier_eV": "The Fermi level less the substrate's valence edge.", "work_of_separation_J_per_m2": "The energy to part the interface into two relaxed slabs, with the film still strained.", "shortest_distance_across_A": "The shortest distance between an atom of the substrate and one of the film.", "interface_dipole_eV": "How far joining raises the film's levels against the substrate's, from where a common vacuum level puts them.", "standard_errors": "Rough allowances for tied endings, a field in a slab, charge in r²SCAN's bands or a semimetal's gap on the k-mesh. They aren't statistical, and leave out the method's own error."}, "search": ["the learned potential PET-MAD, with D3's dispersion, relaxed 32 placings of 2 pairs of endings, and has a work of separation of 3.71 J/m² for this one", "GeO₂ ends, before relaxing and in one cell of its face, in O, Ge at 0.9 Å, O at 1.7 Å, O at 2.2 Å", "TiTc ends, before relaxing and in one cell of its face, in Ti, Tc at 1.5 Å"], "other_endings": [], "bonding": "shortest distance across 1.82 Å (Ti–O, the film's atom first); contacts within 1.17 times their covalent radii and 0.7 Å of both atoms' shortest: Ti–O 21.1 per nm² at 1.82–2.50 Å, Tc–O 2.6 per nm² at 2.16 Å", "structure": {"cell_A": [[0.0, 4.4, 0.0], [-8.626, 0.0, 0.0], [0.0, 0.0, 43.2]], "symbols": "O Ge O O Ge O O Ge O O Ge O O Ge O O Ge O O Ge O O Ge O O Ge O O Ge O O Ge O O Ge O O Ge O O Ge O O Ge O O Ge O O Ge O O Ge O O Ge O O Ge O O Ge O O Ge O O Ge O O Ge O Tc Ti Tc Ti Tc Ti Tc Ti Tc Ti Tc Ti Tc Ti Tc Ti Tc Ti Tc Ti Tc Ti Tc Ti Tc Ti Tc Ti Tc Ti Tc Ti", "substrate_atoms": 72, "positions_from_the_learned_potential_A": [[-5.75, 1.6, 6.61], [-4.31, 2.12, 7.59], [-5.75, 3.2, 8.36], [-4.31, 0.92, 8.97], [-5.75, 0.0, 9.78], [-4.31, 3.54, 10.63], [-5.75, 1.34, 11.14], [-4.31, 2.2, 11.99], [-5.75, 3.06, 12.84], [-4.31, 0.86, 13.33], [-5.75, 0.0, 14.19], [-4.31, 3.54, 15.04], [-5.75, 1.34, 15.53], [-4.31, 2.2, 16.39], [-5.75, 3.06, 17.24], [-4.31, 0.86, 17.73], [-5.75, 0.0, 18.59], [-4.31, 3.56, 19.48], [-5.76, 1.35, 19.95], [-4.32, 2.2, 20.77], [-5.75, 3.05, 21.69], [-4.32, 0.83, 22.12], [-5.74, 0.03, 23.0], [-4.23, 1.97, 24.61], [-2.88, 1.6, 6.61], [-1.44, 2.12, 7.59], [-2.88, 3.2, 8.36], [-1.44, 0.92, 8.97], [-2.88, 0.0, 9.78], [-1.44, 3.54, 10.63], [-2.88, 1.34, 11.14], [-1.44, 2.2, 11.99], [-2.88, 3.06, 12.84], [-1.44, 0.86, 13.33], [-2.88, 0.0, 14.19], [-1.44, 3.54, 15.04], [-2.88, 1.34, 15.53], [-1.44, 2.2, 16.39], [-2.88, 3.06, 17.24], [-1.44, 0.86, 17.73], [-2.88, 0.0, 18.59], [-1.44, 3.56, 19.48], [-2.88, 1.35, 19.94], [-1.43, 2.2, 20.77], [-2.88, 3.02, 21.68], [-1.43, 0.83, 22.12], [-2.87, 4.39, 22.98], [-1.51, 1.96, 24.61], [-0.0, 1.6, 6.61], [-7.19, 2.12, 7.59], [-8.63, 3.2, 8.36], [-7.19, 0.92, 8.97], [-8.63, 0.0, 9.78], [-7.19, 3.54, 10.63], [-0.0, 1.34, 11.14], [-7.19, 2.2, 11.99], [0.0, 3.06, 12.84], [-7.19, 0.86, 13.33], [0.0, 0.0, 14.19], [-7.19, 3.54, 15.04], [0.0, 1.34, 15.53], [-7.19, 2.2, 16.39], [0.0, 3.06, 17.24], [-7.19, 0.86, 17.73], [0.0, 0.0, 18.59], [-7.19, 3.57, 19.48], [-8.62, 1.35, 19.95], [-7.19, 2.22, 20.77], [-8.62, 3.05, 21.69], [-7.19, 0.92, 22.2], [-0.01, 0.03, 23.0], [-7.18, 2.7, 25.53], [-0.71, 0.68, 36.59], [-0.71, 2.87, 35.23], [-0.71, 0.67, 33.69], [-0.72, 2.87, 32.12], [-0.73, 0.67, 30.58], [-0.73, 2.87, 29.05], [-0.68, 0.66, 27.46], [-0.6, 2.82, 25.9], [-5.03, 0.68, 36.59], [-5.03, 2.87, 35.23], [-5.03, 0.67, 33.69], [-5.03, 2.87, 32.12], [-5.02, 0.67, 30.58], [-5.02, 2.87, 29.05], [-5.06, 0.66, 27.45], [-5.14, 2.82, 25.89], [-2.87, 2.88, 36.59], [-2.87, 0.67, 35.23], [-2.87, 2.87, 33.69], [-2.87, 0.67, 32.12], [-2.87, 2.87, 30.56], [-2.87, 0.71, 28.98], [-2.87, 2.98, 27.45], [-2.87, 1.13, 25.6], [-7.18, 2.88, 36.59], [-7.18, 0.67, 35.23], [-7.18, 2.87, 33.69], [-7.19, 0.67, 32.12], [-7.18, 2.87, 30.61], [-7.19, 0.65, 29.09], [-7.19, 2.84, 27.66], [-7.18, 0.63, 26.02]], "relaxed_positions_A": [[-5.75, 1.6, 6.61], [-4.31, 2.12, 7.59], [-5.75, 3.2, 8.36], [-4.31, 0.92, 8.97], [-5.75, 0.0, 9.78], [-4.31, 3.54, 10.63], [-5.75, 1.34, 11.14], [-4.31, 2.2, 11.99], [-5.75, 3.06, 12.84], [-4.31, 0.86, 13.33], [-5.75, 0.0, 14.19], [-4.31, 3.54, 15.04], [-5.75, 1.34, 15.53], [-4.31, 2.2, 16.39], [-5.75, 3.06, 17.24], [-4.31, 0.86, 17.73], [-5.75, 0.0, 18.59], [-4.31, 3.55, 19.45], [-5.76, 1.34, 19.92], [-4.32, 2.19, 20.78], [-5.75, 3.04, 21.66], [-4.32, 0.82, 22.09], [-5.74, 0.03, 23.02], [-4.24, 2.02, 24.56], [-2.88, 1.6, 6.61], [-1.44, 2.12, 7.59], [-2.88, 3.2, 8.36], [-1.44, 0.92, 8.97], [-2.88, 0.0, 9.78], [-1.44, 3.54, 10.63], [-2.88, 1.34, 11.14], [-1.44, 2.2, 11.99], [-2.88, 3.06, 12.84], [-1.44, 0.86, 13.33], [-2.88, 0.0, 14.19], [-1.44, 3.54, 15.04], [-2.88, 1.34, 15.53], [-1.44, 2.2, 16.39], [-2.88, 3.06, 17.24], [-1.44, 0.86, 17.73], [-2.88, 0.0, 18.59], [-1.44, 3.55, 19.45], [-2.88, 1.35, 19.92], [-1.43, 2.19, 20.78], [-2.88, 3.01, 21.67], [-1.43, 0.82, 22.09], [-2.88, 4.4, 22.98], [-1.5, 2.02, 24.56], [-0.0, 1.6, 6.61], [-7.19, 2.12, 7.59], [-8.63, 3.2, 8.36], [-7.19, 0.92, 8.97], [-8.63, 0.0, 9.78], [-7.19, 3.54, 10.63], [-0.0, 1.34, 11.14], [-7.19, 2.2, 11.99], [0.0, 3.06, 12.84], [-7.19, 0.86, 13.33], [0.0, 0.0, 14.19], [-7.19, 3.54, 15.04], [0.0, 1.34, 15.53], [-7.19, 2.2, 16.39], [0.0, 3.06, 17.24], [-7.19, 0.86, 17.73], [0.0, 0.0, 18.59], [-7.19, 3.55, 19.45], [-8.62, 1.35, 19.92], [-7.19, 2.21, 20.78], [-8.62, 3.04, 21.66], [-7.19, 0.91, 22.18], [-0.01, 0.03, 23.02], [-7.19, 2.69, 25.48], [-0.71, 0.72, 36.56], [-0.71, 2.91, 35.2], [-0.71, 0.71, 33.66], [-0.72, 2.91, 32.09], [-0.73, 0.71, 30.56], [-0.72, 2.91, 29.02], [-0.71, 0.71, 27.42], [-0.6, 2.88, 25.89], [-5.03, 0.72, 36.56], [-5.02, 2.91, 35.2], [-5.03, 0.71, 33.66], [-5.03, 2.91, 32.09], [-5.01, 0.71, 30.56], [-5.03, 2.91, 29.02], [-5.04, 0.71, 27.42], [-5.14, 2.88, 25.89], [-2.87, 2.92, 36.56], [-2.87, 0.71, 35.2], [-2.87, 2.91, 33.66], [-2.87, 0.71, 32.09], [-2.87, 2.88, 30.53], [-2.87, 0.72, 28.96], [-2.87, 3.03, 27.4], [-2.87, 1.23, 25.56], [-7.18, 2.92, 36.56], [-7.18, 0.71, 35.2], [-7.18, 2.91, 33.66], [-7.19, 0.71, 32.09], [-7.19, 2.9, 30.61], [-7.19, 0.7, 29.07], [-7.19, 2.9, 27.63], [-7.18, 0.72, 26.07]], "largest_force_eV_per_A": 0.036}, "notes_on_the_results": {"warnings": ["The Fermi level has reached r²SCAN's own conduction band, whose carriers hold it back, so the barriers are less sure. The edges are read just behind the relaxed atoms.", "A negative barrier's size isn't reliable, since the edges were corrected after the charge had settled, and the k-mesh misses the band's extremum. It means that there is little or no barrier, and that the other is about the gap.", "The joined cell has rearranged, moving an atom of O in GeO₂ by 1.8 Å, and another search could end elsewhere.", "The crystals have begun to react or mix, and the values include that. These atoms have lost at least half of their shortest bonds to their own crystal, and are bonded to the other: 3 O of GeO₂ (from Ge to Ti)."]}, "run_times": ["structure search with the learned potential PET-MAD and D3 (104 atoms): 265 s on 16 vCPUs (Intel Xeon).", "r²SCAN+rVV10 potentials and edges of a bulk crystal in our DFT code (6 atoms): 4 s on 16 vCPUs (AMD EPYC).", "HSE06 band edges of a bulk crystal in our DFT code (6 atoms): 5 s on 16 vCPUs (AMD EPYC).", "r²SCAN+rVV10 relaxation of a slab in our DFT code, 3 runs (32 to 104 atoms): 40 to 387 s each on 16 vCPUs (AMD EPYC).", "r²SCAN+rVV10 single point of a slab in our DFT code, 3 runs (32 to 104 atoms): 26 to 228 s each on 16 vCPUs (AMD EPYC)."]}